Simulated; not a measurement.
{"series": "Thermal ALD from Ni(CH2CHCH2)Cp and AlH3(N(CH3)3)", "what_changes": "the film or its face", "about": "These values are gathered from the members' own records, and the series may have further members that aren't given here. A pair of members is compared in the methods that have both. The methods disagree on it if two put it in opposite orders, each by more than any stated margin, and it's otherwise too close to tell if one is within that margin. Signs are counted likewise. A percentage is null where the mean size is within the margin. Agreement between methods doesn't show that they're right.", "quantities": [{"quantity": "the lowest temperature at which the precursor by itself goes on depositing its metal, or a carbide, nitride, oxide or phosphide of it, in K", "methods_and_checks": ["Our own mean-field simulations of thermal ALD on one face of the film, every 25 °C from 50 to 650 °C, with rate constants from plane-wave DFT: rev-vdW-DF2's structures and vibrations, and each functional's single points. Doses are 10 Pa of the precursor for 2 s and 100 Pa of each co-reactant for 10 s. optB88-vdW is close kin to rev-vdW-DF2, and RPBE has no dispersion, which can give a molecule a false barrier to landing. The model has only the film's own surface and buries free carbon only where a quantity says so, so it can miss the decomposition that ends a real window. It assumes that by-products never return, so that an uphill cycle can run, that a dose of Si or B limits itself, and that just one layer of a compound film can react in a cycle, and mixes freely. It also assumes that H and a co-reactant's own species don't crowd the precursor's, though in DFT's layers they do. Many windows rest on that, so a note gives rev-vdW-DF2's value with shared crowding where it differs. Each cycle has its own list of steps, whose choice can change a carbon-bearing precursor's growth hundreds of times, and decide whether there is any. A full layer can jam, since a step's products need their whole size in it, which can give a false lack of growth. Growth can be very sensitive to those sizes: making one residue 7% smaller cut one cycle's a hundredfold, and giving fragments that differ only in H their own sizes, in place of one, moved some onsets by over 200 K, in several functionals alike. Growth counts as the film's where it's near its composition, the precursor doesn't go on depositing with its residues, and no one foreign solid stays favoured, with over one atom a nm² of its foreign elements on the face, through all the doses (in unlimited growth, the precursor's) of the last cycle, or of most of the last ones where they swing. One usually is after some dose, so a real film may be impure. Growth doesn't count as self-limited where a longer dose of the precursor, or of a co-reactant with Al or Zn, was found to raise the deposit steeply, to several layers. All four functionals put every checked deposition from a halide, a carbonyl or RuO4 too far uphill, by about half of its enthalpy's mean size, so a lack of growth, or etching, may be false even where they agree. This model missed our pass mark against published processes (70% of each outcome right, and temperatures within 50 K, better than guessing their median and 75% in order). So did an earlier version, whose cases guided its changes. It ran at its own doses, on flat faces, and is fitted to no case, but wasn't built blind to any. Growth counted, self-limited or not, at any temperature that the paper tried, unless one foreign solid stayed favoured. The figures are rev-vdW-DF2's. Its new cases are too few for a pass. Of 6 processes that grew the metal, it grew it in 3, but all of those are just old cases with one more dose. In 6 that grew an oxide or a nitride, it grew no metal, but nothing else either. For 7 precursors, its temperatures of decomposition were a mean 219 K from the published ones (42% of the absolute temperature; +162 K with its sign), or 120 K (23%; +40 K) if their carbon can become graphite, against 85 K for guessing their median. Many of the published ones are only upper bounds, and one is disputed. On the old cases, which are no test of the changes, it grew the metal in 19 of the 24 that did (RPBE in 4, and rev-vdW-DF2 in 2 if every adsorbate crowds every other), and wrongly in 3 of the 11 that didn't. It was off by 78 K (16%; +58 K) in 18 lowest reported temperatures of growth, against 47 K for guessing, and by 267 K (50%; +255 K) in 8 of decomposition, or 126 K (24%; +37 K) with graphite, against 86 K. Temperatures outside 50 to 650 °C count as those ends, and without graphite 9 of the 15 precursors didn't decompose below 650 °C. Most of the processes that grew the metal burn the ligands of Ru, Rh or Ir, and none confirms the model's growth from a chloride, or of a silicide or an aluminide. The model also missed our pass mark on published processes for Co, Cu, Ni, Pt, W and four nitrides, with no silicide or aluminide among them. They were listed beforehand, but the model was then changed after runs on closely related cycles, and a few weren't calculated. In rev-vdW-DF2 it grew the metal in 13 of 15 that did (7 if every adsorbate crowds every other, and 4 in RPBE), though two of those were only a Cu precursor's own decomposition. The count stayed at 13 until more of nitrogen's steps were added, which made it 14, but that came after these results had been seen, so the gain is no test. It grew the metal in just 2 of 12 more that had been set aside as poorer tests. It grew a conducting nitride in 2 of 10 that did, and only from 450 °C. Of 28 that gave an oxide, another nitride or nothing, it wrongly grew the conductor in 11 (4 with that crowding), and nothing in 14. With O₂ or O₃ as the only co-reactant, all 12 processes of Co, Cu, Ni and W really gave oxides, but it gave the metal in 7. It was off by a mean 122 K (23% of the absolute temperature; +89 K with its sign) in 11 lowest reported temperatures of growth, most of all on the nitrides, against 79 K for guessing their median. In 11 temperatures of decomposition, many only bounds and none on Cu or Ni, it was off by 264 K (51%; +264 K), or 135 K (26%; +84 K) with graphite, against 66 K. Those figures count as 650 °C the 2 that didn't grow below that, and the 7 that didn't decompose (1 with graphite)."], "members": [{"member": "NiAl(100)", "note": "Any metal from the precursor by itself grows at this compound face's rates, though it would soon cover the face, so such growth may be false. As the precursor lands, a ligand already lets go of much of its hold on the metal, so its binding includes that, and its first barriers aren't those of the whole molecule. Whether a search finds such a form is partly chance, and can make similar precursors' binding differ by over 2 eV. The precursor's carbon has no sink in the model's main runs, so any that stays shuts the face, and limits the growth by assumption. A lack of deposition by the precursor alone, or a window's upper end, is therefore no sign that it's stable. In the other limit, if its carbon can also become graphite with no barrier, which may be too easy, the precursor alone first goes on depositing at 450 °C in rev-vdW-DF2. Only bare C atoms and chains become graphite, so any other fragments can jam the face, and delay that by over 100 K.", "rev-vdW-DF2": 773.0, "optB88-vdW": 798.0}, {"member": "NiAl(110)", "note": "No temperature can be given in rev-vdW-DF2, r²SCAN+rVV10, optB88-vdW and RPBE. In r²SCAN+rVV10 it may lie at a temperature above 673 K whose equations couldn't be integrated. The precursor's carbon has no sink in the model's main runs, so any that stays shuts the face, and limits the growth by assumption. A lack of deposition by the precursor alone, or a window's upper end, is therefore no sign that it's stable. In the other limit, if its carbon can also become graphite with no barrier, which may be too easy, the precursor alone first goes on depositing at 400 °C in rev-vdW-DF2. Only bare C atoms and chains become graphite, so any other fragments can jam the face, and delay that by over 100 K."}, {"member": "Ni₂Al₃(10-11)", "note": "No temperature can be given in RPBE. Any metal from the precursor by itself grows at this compound face's rates, though it would soon cover the face, so such growth may be false. The precursor's carbon has no sink in the model's main runs, so any that stays shuts the face, and limits the growth by assumption. A lack of deposition by the precursor alone, or a window's upper end, is therefore no sign that it's stable. Only bare C atoms and chains become graphite, so any other fragments can jam the face, and delay that by over 100 K."}]}, {"quantity": "the lowest temperature at which one dose of the precursor by itself leaves a C atom a nm² in broken ligands, in K", "methods_and_checks": ["Our own mean-field simulations of thermal ALD on one face of the film, every 25 °C from 50 to 650 °C, with rate constants from plane-wave DFT: rev-vdW-DF2's structures and vibrations, and each functional's single points. Doses are 10 Pa of the precursor for 2 s and 100 Pa of each co-reactant for 10 s. optB88-vdW is close kin to rev-vdW-DF2, and RPBE has no dispersion, which can give a molecule a false barrier to landing. The model has only the film's own surface and buries free carbon only where a quantity says so, so it can miss the decomposition that ends a real window. It assumes that by-products never return, so that an uphill cycle can run, that a dose of Si or B limits itself, and that just one layer of a compound film can react in a cycle, and mixes freely. It also assumes that H and a co-reactant's own species don't crowd the precursor's, though in DFT's layers they do. Many windows rest on that, so a note gives rev-vdW-DF2's value with shared crowding where it differs. Each cycle has its own list of steps, whose choice can change a carbon-bearing precursor's growth hundreds of times, and decide whether there is any. A full layer can jam, since a step's products need their whole size in it, which can give a false lack of growth. Growth can be very sensitive to those sizes: making one residue 7% smaller cut one cycle's a hundredfold, and giving fragments that differ only in H their own sizes, in place of one, moved some onsets by over 200 K, in several functionals alike. Growth counts as the film's where it's near its composition, the precursor doesn't go on depositing with its residues, and no one foreign solid stays favoured, with over one atom a nm² of its foreign elements on the face, through all the doses (in unlimited growth, the precursor's) of the last cycle, or of most of the last ones where they swing. One usually is after some dose, so a real film may be impure. Growth doesn't count as self-limited where a longer dose of the precursor, or of a co-reactant with Al or Zn, was found to raise the deposit steeply, to several layers. All four functionals put every checked deposition from a halide, a carbonyl or RuO4 too far uphill, by about half of its enthalpy's mean size, so a lack of growth, or etching, may be false even where they agree. This model missed our pass mark against published processes (70% of each outcome right, and temperatures within 50 K, better than guessing their median and 75% in order). So did an earlier version, whose cases guided its changes. It ran at its own doses, on flat faces, and is fitted to no case, but wasn't built blind to any. Growth counted, self-limited or not, at any temperature that the paper tried, unless one foreign solid stayed favoured. The figures are rev-vdW-DF2's. Its new cases are too few for a pass. Of 6 processes that grew the metal, it grew it in 3, but all of those are just old cases with one more dose. In 6 that grew an oxide or a nitride, it grew no metal, but nothing else either. For 7 precursors, its temperatures of decomposition were a mean 219 K from the published ones (42% of the absolute temperature; +162 K with its sign), or 120 K (23%; +40 K) if their carbon can become graphite, against 85 K for guessing their median. Many of the published ones are only upper bounds, and one is disputed. On the old cases, which are no test of the changes, it grew the metal in 19 of the 24 that did (RPBE in 4, and rev-vdW-DF2 in 2 if every adsorbate crowds every other), and wrongly in 3 of the 11 that didn't. It was off by 78 K (16%; +58 K) in 18 lowest reported temperatures of growth, against 47 K for guessing, and by 267 K (50%; +255 K) in 8 of decomposition, or 126 K (24%; +37 K) with graphite, against 86 K. Temperatures outside 50 to 650 °C count as those ends, and without graphite 9 of the 15 precursors didn't decompose below 650 °C. Most of the processes that grew the metal burn the ligands of Ru, Rh or Ir, and none confirms the model's growth from a chloride, or of a silicide or an aluminide. The model also missed our pass mark on published processes for Co, Cu, Ni, Pt, W and four nitrides, with no silicide or aluminide among them. They were listed beforehand, but the model was then changed after runs on closely related cycles, and a few weren't calculated. In rev-vdW-DF2 it grew the metal in 13 of 15 that did (7 if every adsorbate crowds every other, and 4 in RPBE), though two of those were only a Cu precursor's own decomposition. The count stayed at 13 until more of nitrogen's steps were added, which made it 14, but that came after these results had been seen, so the gain is no test. It grew the metal in just 2 of 12 more that had been set aside as poorer tests. It grew a conducting nitride in 2 of 10 that did, and only from 450 °C. Of 28 that gave an oxide, another nitride or nothing, it wrongly grew the conductor in 11 (4 with that crowding), and nothing in 14. With O₂ or O₃ as the only co-reactant, all 12 processes of Co, Cu, Ni and W really gave oxides, but it gave the metal in 7. It was off by a mean 122 K (23% of the absolute temperature; +89 K with its sign) in 11 lowest reported temperatures of growth, most of all on the nitrides, against 79 K for guessing their median. In 11 temperatures of decomposition, many only bounds and none on Cu or Ni, it was off by 264 K (51%; +264 K), or 135 K (26%; +84 K) with graphite, against 66 K. Those figures count as 650 °C the 2 that didn't grow below that, and the 7 that didn't decompose (1 with graphite)."], "members": [{"member": "NiAl(100)", "note": "Perhaps lower in rev-vdW-DF2, r²SCAN+rVV10, optB88-vdW and RPBE. With shared crowding, 423 K. Any metal from the precursor by itself grows at this compound face's rates, though it would soon cover the face, so such growth may be false. As the precursor lands, a ligand already lets go of much of its hold on the metal, so its binding includes that, and its first barriers aren't those of the whole molecule. Whether a search finds such a form is partly chance, and can make similar precursors' binding differ by over 2 eV. The precursor's carbon has no sink in the model's main runs, so any that stays shuts the face, and limits the growth by assumption. A lack of deposition by the precursor alone, or a window's upper end, is therefore no sign that it's stable. In the other limit, if its carbon can also become graphite with no barrier, which may be too easy, the precursor alone first goes on depositing at 450 °C in rev-vdW-DF2. Only bare C atoms and chains become graphite, so any other fragments can jam the face, and delay that by over 100 K."}, {"member": "NiAl(110)", "note": "None up to 923 K in RPBE. Perhaps lower in r²SCAN+rVV10. The precursor's carbon has no sink in the model's main runs, so any that stays shuts the face, and limits the growth by assumption. A lack of deposition by the precursor alone, or a window's upper end, is therefore no sign that it's stable. In the other limit, if its carbon can also become graphite with no barrier, which may be too easy, the precursor alone first goes on depositing at 400 °C in rev-vdW-DF2. Only bare C atoms and chains become graphite, so any other fragments can jam the face, and delay that by over 100 K.", "rev-vdW-DF2": 423.0, "optB88-vdW": 473.0}, {"member": "Ni₂Al₃(10-11)", "note": "Perhaps lower in rev-vdW-DF2, r²SCAN+rVV10, optB88-vdW and RPBE. Any metal from the precursor by itself grows at this compound face's rates, though it would soon cover the face, so such growth may be false. The precursor's carbon has no sink in the model's main runs, so any that stays shuts the face, and limits the growth by assumption. A lack of deposition by the precursor alone, or a window's upper end, is therefore no sign that it's stable. Only bare C atoms and chains become graphite, so any other fragments can jam the face, and delay that by over 100 K."}]}, {"quantity": "the lowest temperature at which the precursor by itself goes on depositing if its carbon can also become graphite with no barrier, in K", "methods_and_checks": ["Our own mean-field simulations of thermal ALD on one face of the film, every 25 °C from 50 to 650 °C, with rate constants from plane-wave DFT: rev-vdW-DF2's structures and vibrations, and each functional's single points. Doses are 10 Pa of the precursor for 2 s and 100 Pa of each co-reactant for 10 s. optB88-vdW is close kin to rev-vdW-DF2, and RPBE has no dispersion, which can give a molecule a false barrier to landing. The model has only the film's own surface and buries free carbon only where a quantity says so, so it can miss the decomposition that ends a real window. It assumes that by-products never return, so that an uphill cycle can run, that a dose of Si or B limits itself, and that just one layer of a compound film can react in a cycle, and mixes freely. It also assumes that H and a co-reactant's own species don't crowd the precursor's, though in DFT's layers they do. Many windows rest on that, so a note gives rev-vdW-DF2's value with shared crowding where it differs. Each cycle has its own list of steps, whose choice can change a carbon-bearing precursor's growth hundreds of times, and decide whether there is any. A full layer can jam, since a step's products need their whole size in it, which can give a false lack of growth. Growth can be very sensitive to those sizes: making one residue 7% smaller cut one cycle's a hundredfold, and giving fragments that differ only in H their own sizes, in place of one, moved some onsets by over 200 K, in several functionals alike. Growth counts as the film's where it's near its composition, the precursor doesn't go on depositing with its residues, and no one foreign solid stays favoured, with over one atom a nm² of its foreign elements on the face, through all the doses (in unlimited growth, the precursor's) of the last cycle, or of most of the last ones where they swing. One usually is after some dose, so a real film may be impure. Growth doesn't count as self-limited where a longer dose of the precursor, or of a co-reactant with Al or Zn, was found to raise the deposit steeply, to several layers. All four functionals put every checked deposition from a halide, a carbonyl or RuO4 too far uphill, by about half of its enthalpy's mean size, so a lack of growth, or etching, may be false even where they agree. This model missed our pass mark against published processes (70% of each outcome right, and temperatures within 50 K, better than guessing their median and 75% in order). So did an earlier version, whose cases guided its changes. It ran at its own doses, on flat faces, and is fitted to no case, but wasn't built blind to any. Growth counted, self-limited or not, at any temperature that the paper tried, unless one foreign solid stayed favoured. The figures are rev-vdW-DF2's. Its new cases are too few for a pass. Of 6 processes that grew the metal, it grew it in 3, but all of those are just old cases with one more dose. In 6 that grew an oxide or a nitride, it grew no metal, but nothing else either. For 7 precursors, its temperatures of decomposition were a mean 219 K from the published ones (42% of the absolute temperature; +162 K with its sign), or 120 K (23%; +40 K) if their carbon can become graphite, against 85 K for guessing their median. Many of the published ones are only upper bounds, and one is disputed. On the old cases, which are no test of the changes, it grew the metal in 19 of the 24 that did (RPBE in 4, and rev-vdW-DF2 in 2 if every adsorbate crowds every other), and wrongly in 3 of the 11 that didn't. It was off by 78 K (16%; +58 K) in 18 lowest reported temperatures of growth, against 47 K for guessing, and by 267 K (50%; +255 K) in 8 of decomposition, or 126 K (24%; +37 K) with graphite, against 86 K. Temperatures outside 50 to 650 °C count as those ends, and without graphite 9 of the 15 precursors didn't decompose below 650 °C. Most of the processes that grew the metal burn the ligands of Ru, Rh or Ir, and none confirms the model's growth from a chloride, or of a silicide or an aluminide. The model also missed our pass mark on published processes for Co, Cu, Ni, Pt, W and four nitrides, with no silicide or aluminide among them. They were listed beforehand, but the model was then changed after runs on closely related cycles, and a few weren't calculated. In rev-vdW-DF2 it grew the metal in 13 of 15 that did (7 if every adsorbate crowds every other, and 4 in RPBE), though two of those were only a Cu precursor's own decomposition. The count stayed at 13 until more of nitrogen's steps were added, which made it 14, but that came after these results had been seen, so the gain is no test. It grew the metal in just 2 of 12 more that had been set aside as poorer tests. It grew a conducting nitride in 2 of 10 that did, and only from 450 °C. Of 28 that gave an oxide, another nitride or nothing, it wrongly grew the conductor in 11 (4 with that crowding), and nothing in 14. With O₂ or O₃ as the only co-reactant, all 12 processes of Co, Cu, Ni and W really gave oxides, but it gave the metal in 7. It was off by a mean 122 K (23% of the absolute temperature; +89 K with its sign) in 11 lowest reported temperatures of growth, most of all on the nitrides, against 79 K for guessing their median. In 11 temperatures of decomposition, many only bounds and none on Cu or Ni, it was off by 264 K (51%; +264 K), or 135 K (26%; +84 K) with graphite, against 66 K. Those figures count as 650 °C the 2 that didn't grow below that, and the 7 that didn't decompose (1 with graphite)."], "members": [{"member": "NiAl(100)", "note": "With shared crowding, 773 K. Any metal from the precursor by itself grows at this compound face's rates, though it would soon cover the face, so such growth may be false. As the precursor lands, a ligand already lets go of much of its hold on the metal, so its binding includes that, and its first barriers aren't those of the whole molecule. Whether a search finds such a form is partly chance, and can make similar precursors' binding differ by over 2 eV. The precursor's carbon has no sink in the model's main runs, so any that stays shuts the face, and limits the growth by assumption. A lack of deposition by the precursor alone, or a window's upper end, is therefore no sign that it's stable. In the other limit, if its carbon can also become graphite with no barrier, which may be too easy, the precursor alone first goes on depositing at 450 °C in rev-vdW-DF2. Only bare C atoms and chains become graphite, so any other fragments can jam the face, and delay that by over 100 K.", "rev-vdW-DF2": 723.0, "r²SCAN+rVV10": 723.0, "optB88-vdW": 698.0, "RPBE": 698.0}, {"member": "NiAl(110)", "note": "No temperature can be given in RPBE. The precursor's carbon has no sink in the model's main runs, so any that stays shuts the face, and limits the growth by assumption. A lack of deposition by the precursor alone, or a window's upper end, is therefore no sign that it's stable. In the other limit, if its carbon can also become graphite with no barrier, which may be too easy, the precursor alone first goes on depositing at 400 °C in rev-vdW-DF2. Only bare C atoms and chains become graphite, so any other fragments can jam the face, and delay that by over 100 K.", "rev-vdW-DF2": 673.0, "r²SCAN+rVV10": 648.0, "optB88-vdW": 698.0}, {"member": "Ni₂Al₃(10-11)", "note": "With shared crowding, 798 K. Any metal from the precursor by itself grows at this compound face's rates, though it would soon cover the face, so such growth may be false. The precursor's carbon has no sink in the model's main runs, so any that stays shuts the face, and limits the growth by assumption. A lack of deposition by the precursor alone, or a window's upper end, is therefore no sign that it's stable. Only bare C atoms and chains become graphite, so any other fragments can jam the face, and delay that by over 100 K."}]}, {"quantity": "the width of the film's window of self-limited growth up to 400 °C, in K (25 for each temperature in it)", "methods_and_checks": ["Our own mean-field simulations of thermal ALD on one face of the film, every 25 °C from 50 to 650 °C, with rate constants from plane-wave DFT: rev-vdW-DF2's structures and vibrations, and each functional's single points. Doses are 10 Pa of the precursor for 2 s and 100 Pa of each co-reactant for 10 s. optB88-vdW is close kin to rev-vdW-DF2, and RPBE has no dispersion, which can give a molecule a false barrier to landing. The model has only the film's own surface and buries free carbon only where a quantity says so, so it can miss the decomposition that ends a real window. It assumes that by-products never return, so that an uphill cycle can run, that a dose of Si or B limits itself, and that just one layer of a compound film can react in a cycle, and mixes freely. It also assumes that H and a co-reactant's own species don't crowd the precursor's, though in DFT's layers they do. Many windows rest on that, so a note gives rev-vdW-DF2's value with shared crowding where it differs. Each cycle has its own list of steps, whose choice can change a carbon-bearing precursor's growth hundreds of times, and decide whether there is any. A full layer can jam, since a step's products need their whole size in it, which can give a false lack of growth. Growth can be very sensitive to those sizes: making one residue 7% smaller cut one cycle's a hundredfold, and giving fragments that differ only in H their own sizes, in place of one, moved some onsets by over 200 K, in several functionals alike. Growth counts as the film's where it's near its composition, the precursor doesn't go on depositing with its residues, and no one foreign solid stays favoured, with over one atom a nm² of its foreign elements on the face, through all the doses (in unlimited growth, the precursor's) of the last cycle, or of most of the last ones where they swing. One usually is after some dose, so a real film may be impure. Growth doesn't count as self-limited where a longer dose of the precursor, or of a co-reactant with Al or Zn, was found to raise the deposit steeply, to several layers. All four functionals put every checked deposition from a halide, a carbonyl or RuO4 too far uphill, by about half of its enthalpy's mean size, so a lack of growth, or etching, may be false even where they agree. This model missed our pass mark against published processes (70% of each outcome right, and temperatures within 50 K, better than guessing their median and 75% in order). So did an earlier version, whose cases guided its changes. It ran at its own doses, on flat faces, and is fitted to no case, but wasn't built blind to any. Growth counted, self-limited or not, at any temperature that the paper tried, unless one foreign solid stayed favoured. The figures are rev-vdW-DF2's. Its new cases are too few for a pass. Of 6 processes that grew the metal, it grew it in 3, but all of those are just old cases with one more dose. In 6 that grew an oxide or a nitride, it grew no metal, but nothing else either. For 7 precursors, its temperatures of decomposition were a mean 219 K from the published ones (42% of the absolute temperature; +162 K with its sign), or 120 K (23%; +40 K) if their carbon can become graphite, against 85 K for guessing their median. Many of the published ones are only upper bounds, and one is disputed. On the old cases, which are no test of the changes, it grew the metal in 19 of the 24 that did (RPBE in 4, and rev-vdW-DF2 in 2 if every adsorbate crowds every other), and wrongly in 3 of the 11 that didn't. It was off by 78 K (16%; +58 K) in 18 lowest reported temperatures of growth, against 47 K for guessing, and by 267 K (50%; +255 K) in 8 of decomposition, or 126 K (24%; +37 K) with graphite, against 86 K. Temperatures outside 50 to 650 °C count as those ends, and without graphite 9 of the 15 precursors didn't decompose below 650 °C. Most of the processes that grew the metal burn the ligands of Ru, Rh or Ir, and none confirms the model's growth from a chloride, or of a silicide or an aluminide. The model also missed our pass mark on published processes for Co, Cu, Ni, Pt, W and four nitrides, with no silicide or aluminide among them. They were listed beforehand, but the model was then changed after runs on closely related cycles, and a few weren't calculated. In rev-vdW-DF2 it grew the metal in 13 of 15 that did (7 if every adsorbate crowds every other, and 4 in RPBE), though two of those were only a Cu precursor's own decomposition. The count stayed at 13 until more of nitrogen's steps were added, which made it 14, but that came after these results had been seen, so the gain is no test. It grew the metal in just 2 of 12 more that had been set aside as poorer tests. It grew a conducting nitride in 2 of 10 that did, and only from 450 °C. Of 28 that gave an oxide, another nitride or nothing, it wrongly grew the conductor in 11 (4 with that crowding), and nothing in 14. With O₂ or O₃ as the only co-reactant, all 12 processes of Co, Cu, Ni and W really gave oxides, but it gave the metal in 7. It was off by a mean 122 K (23% of the absolute temperature; +89 K with its sign) in 11 lowest reported temperatures of growth, most of all on the nitrides, against 79 K for guessing their median. In 11 temperatures of decomposition, many only bounds and none on Cu or Ni, it was off by 264 K (51%; +264 K), or 135 K (26%; +84 K) with graphite, against 66 K. Those figures count as 650 °C the 2 that didn't grow below that, and the 7 that didn't decompose (1 with graphite)."], "members": [{"member": "NiAl(100)", "note": "Any metal from the precursor by itself grows at this compound face's rates, though it would soon cover the face, so such growth may be false. As the precursor lands, a ligand already lets go of much of its hold on the metal, so its binding includes that, and its first barriers aren't those of the whole molecule. Whether a search finds such a form is partly chance, and can make similar precursors' binding differ by over 2 eV. The precursor's carbon has no sink in the model's main runs, so any that stays shuts the face, and limits the growth by assumption. A lack of deposition by the precursor alone, or a window's upper end, is therefore no sign that it's stable. In the other limit, if its carbon can also become graphite with no barrier, which may be too easy, the precursor alone first goes on depositing at 450 °C in rev-vdW-DF2. Only bare C atoms and chains become graphite, so any other fragments can jam the face, and delay that by over 100 K. At 350 to 375 °C in rev-vdW-DF2 the cycles don't settle, but swing, and their mean is given. Such swings need the model's uniform layer, and may not be real. In rev-vdW-DF2 at 275 °C a dose converts or removes nearly all of the main solid in the one layer within reach, so with a deeper reach it might go on. Near or below the simulated amounts of N*, DFT's layers rebuild the face or react, so their saturation is unsure, and a real face may go on reacting.", "rev-vdW-DF2": 0.0, "r²SCAN+rVV10": 0.0, "optB88-vdW": 0.0, "RPBE": 0.0}, {"member": "NiAl(110)", "note": "The precursor's carbon has no sink in the model's main runs, so any that stays shuts the face, and limits the growth by assumption. A lack of deposition by the precursor alone, or a window's upper end, is therefore no sign that it's stable. In the other limit, if its carbon can also become graphite with no barrier, which may be too easy, the precursor alone first goes on depositing at 400 °C in rev-vdW-DF2. Only bare C atoms and chains become graphite, so any other fragments can jam the face, and delay that by over 100 K.", "rev-vdW-DF2": 0.0, "r²SCAN+rVV10": 0.0, "optB88-vdW": 0.0, "RPBE": 0.0}, {"member": "Ni₂Al₃(10-11)", "note": "Any metal from the precursor by itself grows at this compound face's rates, though it would soon cover the face, so such growth may be false. The precursor's carbon has no sink in the model's main runs, so any that stays shuts the face, and limits the growth by assumption. A lack of deposition by the precursor alone, or a window's upper end, is therefore no sign that it's stable. Only bare C atoms and chains become graphite, so any other fragments can jam the face, and delay that by over 100 K. No calculated solid limits how fast AlH3 can leave, so that volatility is assumed.", "rev-vdW-DF2": 0.0, "r²SCAN+rVV10": 0.0, "optB88-vdW": 0.0, "RPBE": 0.0}], "agreement": {"margin": 25.0, "all methods but RPBE": {"on_each_member's_sign": {"agree": 0, "disagree": 0, "too_close_to_tell": 3}, "on_each_pair's_order": {"agree": 0, "disagree": 0, "too_close_to_tell": 3}}, "all methods": {"on_each_member's_sign": {"agree": 0, "disagree": 0, "too_close_to_tell": 3}, "on_each_pair's_order": {"agree": 0, "disagree": 0, "too_close_to_tell": 3}}, "r²SCAN+rVV10 against rev-vdW-DF2": {"on_each_member's_sign": {"agree": 0, "disagree": 0, "too_close_to_tell": 3}, "on_each_pair's_order": {"agree": 0, "disagree": 0, "too_close_to_tell": 3}, "mean_difference": 0.0, "mean_absolute_difference_as_percent_of_the_mean_size": null, "mean_absolute_difference_in_changes_between_members_as_percent_of_their_mean_size": null}, "optB88-vdW against rev-vdW-DF2": {"on_each_member's_sign": {"agree": 0, "disagree": 0, "too_close_to_tell": 3}, "on_each_pair's_order": {"agree": 0, "disagree": 0, "too_close_to_tell": 3}, "mean_difference": 0.0, "mean_absolute_difference_as_percent_of_the_mean_size": null, "mean_absolute_difference_in_changes_between_members_as_percent_of_their_mean_size": null}, "RPBE against rev-vdW-DF2": {"on_each_member's_sign": {"agree": 0, "disagree": 0, "too_close_to_tell": 3}, "on_each_pair's_order": {"agree": 0, "disagree": 0, "too_close_to_tell": 3}, "mean_difference": 0.0, "mean_absolute_difference_as_percent_of_the_mean_size": null, "mean_absolute_difference_in_changes_between_members_as_percent_of_their_mean_size": null}}}]}